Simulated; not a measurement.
{"material": "F-43m AlSb(110) on P2/c GdTaO₄(010)", "family": "junctions of semiconductors and insulators", "design": {"substrate": "GdTaO4", "film": "AlSb", "fit": 1}, "method": "One abrupt interface between two stoichiometric slabs in vacuum, at 0 K, with the film strained to the substrate. Indices are on the axes of each space group's standard setting. Each crystal was relaxed beforehand in r²SCAN+rVV10 in VASP. The learned potential PET-MAD ranked its faces and endings, and with D3 chose the arrangement, and but for magnetic metals and some other magnets set the film's thinning and inner displacements and each slab's far face, which DFT holds as they are. r²SCAN+rVV10 in our DFT code (PAW, 480 eV, dipole correction) relaxed up to 6 Å on each side of the interface, and the same atoms of each slab alone, for up to three pairs of endings. The values are those of the pair with the highest work of separation less the cost of its two cuts, which is the potential's less what the bare slabs gain in DFT. Band edges are those of the unstrained bulk crystals in HSE06, plus any spin–orbit shift from r²SCAN in VASP, lined up by the atoms' potentials in each slab's middle, and followed to the interface along any field there.", "check_against_measurements": {"summary": "The valence offsets were compared with published measurements on 103 pairs, whatever face was measured, and the conduction offsets on 40, many of them derived from measured gaps. They were 0.91 and 0.93 eV off (root mean square). Half of the valence offsets were within 0.38 eV, but 19 missed by over 1 eV, and the worst by 3.9 eV. Sorted afterwards, those with a face that is said to be made neutral by a partly filled plane, or with a warning of a field, did no better than predicting no change, and those with a gap of over 6 eV were about 1.2 eV off. The work and the dipole are unchecked. About a fifth of the library was added after this comparison: most of its magnets, ordered alloys and semimetals, every crystal of over 24 atoms, and those with Pr, Nd or a noble gas.", "properties": {"valence offset": {"bar": "missed, with a mean error in a change of 0.92 eV, against a bar of 0.35 and 1.76 for predicting no change", "least_change_taken_as_resolved": "0.95 eV"}, "conduction offset": {"bar": "missed, with a mean error in a change of 0.70 eV, against a bar of 0.35 and 1.42 for predicting no change", "least_change_taken_as_resolved": "0.95 eV"}}}, "known_limit": "Where our DFT code holds a lanthanide's 4f shell in the core, it uses pslibrary's PAW files with an added f projector. That projector was set by agreement with VASP, so a repeat in VASP isn't wholly independent. Our DFT code often warns that a k-mesh, which is shifted off Γ, lacks the crystal's symmetry. For 107 bulk crystals with that warning, the HSE06 gaps were within 0.1 eV of VASP's. Its effect on the slabs is untested.", "warnings": ["The 4f electrons of Gd are held in the core, as for a trivalent atom, by pslibrary's PAW files with an added f projector that was set by agreement with VASP.", "Nothing tests how far the two crystals would react in time, or whether this interface could be grown. Other faces, endings or oxygen contents can give very different values."], "caution": "Some of these results are doubtful; see the notes after them.", "substrate": {"formula": "GdTaO4", "space_group": "P2/c", "lattice_lengths_A": [5.141, 5.462, 5.326], "face": "(010)", "cells_in_the_ending": 1, "outer_planes_before_relaxing": "O₂, Gd at 0.8 Å, Ta at 1.2 Å, O₂ at 1.9 Å", "on_the_relaxed_bare_face": "each element's outermost atom lies at a depth of 0.0 Å for O, 0.9 Å for Gd and 1.1 Å for Ta", "hse06_gap_eV": 5.6, "r2scan_rvv10_gap_without_spin_orbit_coupling_eV": 4.54, "spin_orbit_coupling_included": true, "bare_ionisation_energy_eV": 8.5, "bare_electron_affinity_eV": 2.9}, "film": {"formula": "AlSb", "space_group": "F-43m", "lattice_lengths_A": [6.165, 6.165, 6.165], "face": "(110)", "cells_in_the_ending": 1, "outer_planes_before_relaxing": "AlSb, AlSb at 2.2 Å", "on_the_relaxed_bare_face": "each element's outermost atom lies at a depth of 0.0 Å for Sb and 0.8 Å for Al", "note": "The lattice lengths are the unstrained crystal's, and the bare levels the strained film's.", "hse06_gap_eV": 1.55, "r2scan_rvv10_gap_without_spin_orbit_coupling_eV": 1.45, "spin_orbit_coupling_included": true, "bare_ionisation_energy_eV": 5.08, "bare_electron_affinity_eV": 3.53}, "fit": "4 cells of AlSb(110) on 4 of GdTaO₄(010), with [1-11] along [001], in 108.8 Å² and 280 atoms; the film is strained by +3.6% and −2.4% in the plane and +0.2% along its normal", "values": {"valence_offset_eV": 4.37, "conduction_offset_eV": 0.32, "work_of_separation_J_per_m2": 0.42, "shortest_distance_across_A": 1.84, "interface_dipole_eV": 0.95, "alignment": "staggered (type II), with the lower conduction edge in GdTaO₄ and the higher valence edge in AlSb"}, "standard_errors": {}, "definitions": {"valence_offset_eV": "The film's valence edge less the substrate's.", "conduction_offset_eV": "The film's conduction edge less the substrate's.", "work_of_separation_J_per_m2": "The energy to part the interface into two relaxed slabs, with the film still strained.", "shortest_distance_across_A": "The shortest distance between an atom of the substrate and one of the film.", "interface_dipole_eV": "How far joining raises the film's levels against the substrate's, from where a common vacuum level puts them."}, "search": ["the learned potential PET-MAD, with D3's dispersion, relaxed 32 placings, and has a work of separation of 0.60 J/m² for this one", "GdTaO₄ ends, before relaxing and in one cell of its face, in O₂, Gd at 0.8 Å, Ta at 1.2 Å, O₂ at 1.9 Å", "AlSb ends, before relaxing and in one cell of its face, in AlSb, AlSb at 2.2 Å", "the potential has no spin, and was given Y in place of Gd"], "other_endings": [], "bonding": "shortest distance across 1.84 Å (Al–O, the film's atom first); contacts within 1.17 times their covalent radii and 0.7 Å of both atoms' shortest: Al–O 4.6 per nm² at 1.84–1.95 Å, Sb–Ta 0.9 per nm² at 3.07 Å, Sb–Gd 3.7 per nm² at 3.17–3.38 Å", "structure": {"cell_A": [[1.238, 10.579, 0.0], [-9.663, 5.29, 0.0], [0.0, 0.0, 57.6]], "symbols": "O O Gd Ta O O O O Ta Gd O O O O Gd Ta O O O O Ta Gd O O O O Gd Ta O O O O Ta Gd O O O O Gd Ta O O O O Ta Gd O O O O Gd Ta O O O O Ta Gd O O O O Gd Ta O O O O Ta Gd O O O O Gd Ta O O O O Ta Gd O O O O Gd Ta O O O O Ta Gd O O O O Gd Ta O O O O Ta Gd O O O O Gd Ta O O O O Ta Gd O O O O Gd Ta O O O O Ta Gd O O O O Gd Ta O O O O Ta Gd O O O O Gd Ta O O O O Ta Gd O O O O Gd Ta O O O O Ta Gd O O O O Gd Ta O O O O Ta Gd O O O O Gd Ta O O O O Ta Gd O O Al Sb Al Sb Al Sb Al Sb Al Sb Al Sb Al Sb Al Sb Al Sb Al Sb Al Sb Al Sb Al Sb Al Sb Al Sb Al Sb Al Sb Al Sb Al Sb Al Sb Al Sb Al Sb Al Sb Al Sb Al Sb Al Sb Al Sb Al Sb Al Sb Al Sb Al Sb Al Sb Al Sb Al Sb Al Sb Al Sb Al Sb Al Sb Al Sb Al Sb Al Sb Al Sb Al Sb Al Sb", "substrate_atoms": 192, "positions_from_the_learned_potential_A": [[-2.47, 10.35, 6.52], [-0.51, 8.17, 6.53], [-4.37, 6.61, 7.48], [-1.49, 9.26, 7.63], [-2.86, 8.01, 8.37], [-0.12, 10.5, 8.37], [-0.47, 7.87, 9.18], [-3.13, 5.35, 9.18], [-1.8, 6.61, 9.86], [-4.06, 9.26, 10.21], [-0.62, 5.8, 11.05], [-2.98, 7.43, 11.05], [-2.67, 10.04, 11.94], [-0.31, 8.47, 11.94], [-4.37, 6.61, 12.77], [-1.49, 9.26, 13.16], [-2.82, 7.98, 13.88], [-0.15, 10.53, 13.88], [-0.46, 7.89, 14.55], [-3.13, 5.33, 14.55], [-1.8, 6.61, 15.27], [-4.06, 9.26, 15.66], [-0.62, 5.83, 16.49], [-2.98, 7.39, 16.49], [-2.67, 10.04, 17.4], [-0.31, 8.47, 17.4], [-4.37, 6.61, 18.23], [-1.49, 9.26, 18.62], [-2.82, 7.98, 19.34], [-0.15, 10.53, 19.34], [-0.46, 7.89, 20.01], [-3.13, 5.33, 20.01], [-1.8, 6.61, 20.73], [-4.06, 9.26, 21.12], [-0.62, 5.83, 21.95], [-2.98, 7.39, 21.95], [-2.69, 10.04, 22.88], [-0.3, 8.46, 22.86], [-4.41, 6.58, 23.62], [-1.5, 9.24, 24.04], [-2.85, 7.94, 24.82], [-0.16, 10.55, 24.7], [-0.39, 7.84, 25.48], [-3.25, 5.34, 25.44], [-1.82, 6.58, 25.99], [-4.1, 9.29, 26.54], [-1.04, 5.34, 27.24], [-2.36, 7.43, 27.57], [-3.09, 5.06, 6.52], [-1.12, 2.88, 6.53], [-3.75, 11.9, 7.48], [-2.11, 3.97, 7.63], [-3.48, 2.73, 8.37], [-0.73, 5.21, 8.37], [-1.09, 2.58, 9.18], [-2.51, 10.64, 9.18], [-1.18, 11.9, 9.86], [-4.68, 3.97, 10.21], [0.0, 11.09, 11.05], [-3.6, 2.14, 11.05], [-3.29, 4.75, 11.94], [-0.92, 3.18, 11.94], [-3.75, 11.9, 12.77], [-2.11, 3.97, 13.16], [-3.44, 2.69, 13.88], [-0.77, 5.24, 13.88], [-1.08, 2.6, 14.55], [-2.51, 10.62, 14.55], [-1.18, 11.9, 15.27], [-4.68, 3.97, 15.66], [0.0, 11.12, 16.49], [-3.6, 2.1, 16.49], [-3.29, 4.75, 17.4], [-0.92, 3.18, 17.4], [-3.75, 11.9, 18.23], [-2.11, 3.97, 18.62], [-3.44, 2.69, 19.34], [-0.77, 5.24, 19.34], [-1.08, 2.6, 20.01], [-2.51, 10.62, 20.01], [-1.18, 11.9, 20.73], [-4.68, 3.97, 21.12], [0.0, 11.12, 21.95], [-3.6, 2.1, 21.95], [-3.32, 4.74, 22.85], [-0.93, 3.16, 22.83], [-3.8, 11.9, 23.64], [-2.12, 3.94, 24.0], [-3.44, 2.67, 24.8], [-0.8, 5.27, 24.68], [-1.05, 2.65, 25.45], [-2.46, 10.49, 25.55], [-1.09, 11.85, 26.09], [-4.71, 3.88, 26.42], [0.14, 11.17, 27.25], [-2.38, 12.45, 27.39], [-7.61, 10.35, 6.52], [-5.65, 8.17, 6.53], [0.15, 1.32, 7.48], [-6.63, 9.26, 7.63], [-8.0, 8.01, 8.37], [-5.26, 10.5, 8.37], [-5.61, 7.87, 9.18], [-8.27, 5.35, 9.18], [-6.94, 6.61, 9.86], [0.46, 3.97, 10.21], [-5.76, 5.8, 11.05], [-8.12, 7.43, 11.05], [-7.81, 10.04, 11.94], [-5.45, 8.47, 11.94], [0.15, 1.32, 12.77], [-6.63, 9.26, 13.16], [-7.96, 7.98, 13.88], [-5.29, 10.53, 13.88], [-5.6, 7.89, 14.55], [-8.27, 5.33, 14.55], [-6.94, 6.61, 15.27], [0.46, 3.97, 15.66], [-5.76, 5.83, 16.49], [-8.12, 7.39, 16.49], [-7.81, 10.04, 17.4], [-5.45, 8.47, 17.4], [0.15, 1.32, 18.23], [-6.63, 9.26, 18.62], [-7.96, 7.98, 19.34], [-5.29, 10.53, 19.34], [-5.6, 7.89, 20.01], [-8.27, 5.33, 20.01], [-6.94, 6.61, 20.73], [0.46, 3.97, 21.12], [-5.76, 5.83, 21.95], [-8.12, 7.39, 21.95], [-7.79, 10.05, 22.86], [-5.44, 8.44, 22.89], [-9.48, 6.62, 23.61], [-6.6, 9.29, 24.06], [-7.94, 8.01, 24.81], [-5.23, 10.45, 24.79], [-5.58, 7.81, 25.59], [-8.37, 5.48, 25.51], [-7.01, 6.65, 26.25], [-9.15, 9.36, 26.33], [-6.2, 5.42, 27.47], [-8.02, 7.75, 27.49], [-8.23, 5.06, 6.52], [-5.03, 13.46, 6.53], [0.77, 6.61, 7.48], [-7.25, 3.97, 7.63], [-7.38, 13.3, 8.37], [-5.88, 5.21, 8.37], [-4.99, 13.16, 9.18], [-7.65, 10.64, 9.18], [-6.32, 11.9, 9.86], [1.08, 9.26, 10.21], [-5.14, 11.09, 11.05], [-7.5, 12.72, 11.05], [-8.43, 4.75, 11.94], [-4.83, 13.76, 11.94], [0.77, 6.61, 12.77], [-6.01, 14.55, 13.16], [-7.34, 13.27, 13.88], [-5.91, 5.24, 13.88], [-4.98, 13.18, 14.55], [-7.65, 10.62, 14.55], [-6.32, 11.9, 15.27], [1.08, 9.26, 15.66], [-5.14, 11.12, 16.49], [-7.5, 12.68, 16.49], [-8.43, 4.75, 17.4], [-4.83, 13.76, 17.4], [0.77, 6.61, 18.23], [-6.01, 14.55, 18.62], [-7.34, 13.27, 19.34], [-5.91, 5.24, 19.34], [-4.98, 13.18, 20.01], [-7.65, 10.62, 20.01], [-6.32, 11.9, 20.73], [1.08, 9.26, 21.12], [-5.14, 11.12, 21.95], [-7.5, 12.68, 21.95], [-8.42, 4.78, 22.87], [-4.84, 13.76, 22.86], [-8.83, 11.93, 23.61], [-6.01, 14.54, 24.05], [-7.37, 13.32, 24.77], [-5.96, 5.25, 24.86], [-4.9, 13.1, 25.4], [-7.65, 10.74, 25.45], [-6.33, 12.02, 26.37], [-8.53, 14.55, 26.52], [-5.12, 11.05, 27.35], [-6.73, 13.59, 27.27], [-0.12, 8.2, 50.31], [-7.65, 12.07, 51.08], [-6.44, 12.59, 48.75], [-7.4, 4.68, 48.62], [-0.52, 7.98, 46.46], [-7.8, 11.97, 46.5], [-6.43, 12.61, 44.29], [-7.39, 4.69, 44.29], [-0.55, 7.98, 42.11], [-7.83, 11.97, 42.11], [-6.43, 12.61, 39.93], [-7.39, 4.69, 39.93], [-0.55, 7.98, 37.74], [-7.83, 11.97, 37.74], [-6.43, 12.61, 35.56], [-7.39, 4.69, 35.56], [-0.43, 7.99, 33.48], [-7.78, 11.9, 33.32], [-6.63, 12.44, 30.94], [-7.5, 4.56, 31.07], [-1.44, 6.27, 28.8], [-8.23, 11.45, 28.84], [-7.68, 9.53, 50.31], [-5.55, 8.1, 51.08], [-4.34, 8.62, 48.75], [-4.06, 11.29, 48.62], [-8.08, 9.3, 46.46], [-5.69, 8.0, 46.5], [-4.32, 8.65, 44.29], [-4.05, 11.31, 44.29], [-8.1, 9.31, 42.11], [-5.72, 8.0, 42.11], [-4.32, 8.65, 39.93], [-4.05, 11.31, 39.93], [-8.1, 9.31, 37.74], [-5.72, 8.0, 37.74], [-4.32, 8.65, 35.56], [-4.05, 11.31, 35.56], [-8.13, 9.22, 33.33], [-5.74, 7.95, 33.42], [-4.23, 8.83, 31.45], [-4.11, 11.47, 31.11], [-7.78, 8.74, 29.14], [-5.28, 8.12, 29.23], [-5.57, 5.56, 50.31], [-3.44, 4.14, 51.08], [-2.23, 4.66, 48.75], [-1.95, 7.32, 48.62], [-5.97, 5.34, 46.46], [-3.59, 4.04, 46.5], [-2.22, 4.68, 44.29], [-1.94, 7.34, 44.29], [-6.0, 5.34, 42.11], [-3.61, 4.03, 42.11], [-2.22, 4.68, 39.93], [-1.94, 7.34, 39.93], [-6.0, 5.34, 37.74], [-3.61, 4.03, 37.74], [-2.22, 4.68, 35.56], [-1.94, 7.34, 35.56], [-6.08, 5.28, 33.28], [-3.61, 4.1, 33.41], [-2.0, 4.78, 31.4], [-1.81, 7.7, 31.24], [-5.79, 5.57, 29.27], [-3.45, 4.27, 29.31], [-2.23, 12.17, 50.31], [-0.09, 10.75, 51.08], [-0.12, 0.69, 48.75], [0.15, 3.35, 48.62], [-2.63, 11.95, 46.46], [-0.24, 10.65, 46.5], [-0.11, 0.71, 44.29], [0.16, 3.37, 44.29], [-2.65, 11.95, 42.11], [-0.27, 10.65, 42.11], [-0.11, 0.71, 39.93], [0.16, 3.37, 39.93], [-2.65, 11.95, 37.74], [-0.27, 10.65, 37.74], [-0.11, 0.71, 35.56], [0.16, 3.37, 35.56], [-2.71, 12.01, 33.34], [-0.34, 10.65, 33.48], [-0.27, 0.44, 31.22], [0.15, 3.09, 31.18], [-2.29, 12.09, 29.19], [-0.64, 9.82, 29.4]], "relaxed_positions_A": [[-2.47, 10.35, 6.52], [-0.51, 8.17, 6.53], [-4.37, 6.61, 7.48], [-1.49, 9.26, 7.63], [-2.86, 8.01, 8.37], [-0.12, 10.5, 8.37], [-0.47, 7.87, 9.18], [-3.13, 5.35, 9.18], [-1.8, 6.61, 9.86], [-4.06, 9.26, 10.21], [-0.62, 5.8, 11.05], [-2.98, 7.43, 11.05], [-2.67, 10.04, 11.94], [-0.31, 8.47, 11.94], [-4.37, 6.61, 12.77], [-1.49, 9.26, 13.16], [-2.82, 7.98, 13.88], [-0.15, 10.53, 13.88], [-0.46, 7.89, 14.55], [-3.13, 5.33, 14.55], [-1.8, 6.61, 15.27], [-4.06, 9.26, 15.66], [-0.62, 5.83, 16.49], [-2.98, 7.39, 16.49], [-2.67, 10.04, 17.4], [-0.31, 8.47, 17.4], [-4.37, 6.61, 18.23], [-1.49, 9.26, 18.62], [-2.82, 7.98, 19.34], [-0.15, 10.53, 19.34], [-0.46, 7.89, 20.01], [-3.13, 5.33, 20.01], [-1.8, 6.61, 20.73], [-4.06, 9.26, 21.12], [-0.62, 5.83, 21.95], [-2.98, 7.39, 21.95], [-2.68, 10.04, 22.86], [-0.31, 8.47, 22.86], [-4.43, 6.59, 23.69], [-1.5, 9.27, 24.06], [-2.86, 7.96, 24.79], [-0.19, 10.6, 24.66], [-0.42, 7.91, 25.5], [-3.24, 5.35, 25.46], [-1.84, 6.64, 26.0], [-4.06, 9.27, 26.64], [-1.02, 5.51, 27.33], [-2.47, 7.53, 27.55], [-3.09, 5.06, 6.52], [-1.12, 2.88, 6.53], [-3.75, 11.9, 7.48], [-2.11, 3.97, 7.63], [-3.48, 2.73, 8.37], [-0.73, 5.21, 8.37], [-1.09, 2.58, 9.18], [-2.51, 10.64, 9.18], [-1.18, 11.9, 9.86], [-4.68, 3.97, 10.21], [0.0, 11.09, 11.05], [-3.6, 2.14, 11.05], [-3.29, 4.75, 11.94], [-0.92, 3.18, 11.94], [-3.75, 11.9, 12.77], [-2.11, 3.97, 13.16], [-3.44, 2.69, 13.88], [-0.77, 5.24, 13.88], [-1.08, 2.6, 14.55], [-2.51, 10.62, 14.55], [-1.18, 11.9, 15.27], [-4.68, 3.97, 15.66], [0.0, 11.12, 16.49], [-3.6, 2.1, 16.49], [-3.29, 4.75, 17.4], [-0.92, 3.18, 17.4], [-3.75, 11.9, 18.23], [-2.11, 3.97, 18.62], [-3.44, 2.69, 19.34], [-0.77, 5.24, 19.34], [-1.08, 2.6, 20.01], [-2.51, 10.62, 20.01], [-1.18, 11.9, 20.73], [-4.68, 3.97, 21.12], [0.0, 11.12, 21.95], [-3.6, 2.1, 21.95], [-3.32, 4.76, 22.85], [-0.94, 3.18, 22.84], [-3.8, 11.89, 23.72], [-2.11, 3.98, 24.03], [-3.43, 2.7, 24.78], [-0.8, 5.32, 24.71], [-1.07, 2.75, 25.45], [-2.46, 10.51, 25.53], [-1.09, 11.89, 26.07], [-4.71, 3.87, 26.51], [0.22, 11.29, 27.16], [-2.34, 12.47, 27.4], [-7.61, 10.35, 6.52], [-5.65, 8.17, 6.53], [0.15, 1.32, 7.48], [-6.63, 9.26, 7.63], [-8.0, 8.01, 8.37], [-5.26, 10.5, 8.37], [-5.61, 7.87, 9.18], [-8.27, 5.35, 9.18], [-6.94, 6.61, 9.86], [0.46, 3.97, 10.21], [-5.76, 5.8, 11.05], [-8.12, 7.43, 11.05], [-7.81, 10.04, 11.94], [-5.45, 8.47, 11.94], [0.15, 1.32, 12.77], [-6.63, 9.26, 13.16], [-7.96, 7.98, 13.88], [-5.29, 10.53, 13.88], [-5.6, 7.89, 14.55], [-8.27, 5.33, 14.55], [-6.94, 6.61, 15.27], [0.46, 3.97, 15.66], [-5.76, 5.83, 16.49], [-8.12, 7.39, 16.49], [-7.81, 10.04, 17.4], [-5.45, 8.47, 17.4], [0.15, 1.32, 18.23], [-6.63, 9.26, 18.62], [-7.96, 7.98, 19.34], [-5.29, 10.53, 19.34], [-5.6, 7.89, 20.01], [-8.27, 5.33, 20.01], [-6.94, 6.61, 20.73], [0.46, 3.97, 21.12], [-5.76, 5.83, 21.95], [-8.12, 7.39, 21.95], [-7.78, 10.05, 22.9], [-5.47, 8.45, 22.89], [-9.47, 6.63, 23.69], [-6.6, 9.29, 24.13], [-7.95, 8.01, 24.86], [-5.24, 10.45, 24.82], [-5.58, 7.82, 25.61], [-8.36, 5.47, 25.57], [-7.02, 6.65, 26.3], [-9.17, 9.39, 26.46], [-6.19, 5.45, 27.53], [-7.98, 7.75, 27.57], [-8.23, 5.06, 6.52], [-5.03, 13.46, 6.53], [0.77, 6.61, 7.48], [-7.25, 3.97, 7.63], [-7.38, 13.3, 8.37], [-5.88, 5.21, 8.37], [-4.99, 13.16, 9.18], [-7.65, 10.64, 9.18], [-6.32, 11.9, 9.86], [1.08, 9.26, 10.21], [-5.14, 11.09, 11.05], [-7.5, 12.72, 11.05], [-8.43, 4.75, 11.94], [-4.83, 13.76, 11.94], [0.77, 6.61, 12.77], [-6.01, 14.55, 13.16], [-7.34, 13.27, 13.88], [-5.91, 5.24, 13.88], [-4.98, 13.18, 14.55], [-7.65, 10.62, 14.55], [-6.32, 11.9, 15.27], [1.08, 9.26, 15.66], [-5.14, 11.12, 16.49], [-7.5, 12.68, 16.49], [-8.43, 4.75, 17.4], [-4.83, 13.76, 17.4], [0.77, 6.61, 18.23], [-6.01, 14.55, 18.62], [-7.34, 13.27, 19.34], [-5.91, 5.24, 19.34], [-4.98, 13.18, 20.01], [-7.65, 10.62, 20.01], [-6.32, 11.9, 20.73], [1.08, 9.26, 21.12], [-5.14, 11.12, 21.95], [-7.5, 12.68, 21.95], [-8.42, 4.75, 22.92], [-4.86, 13.77, 22.87], [-8.82, 11.94, 23.7], [-6.01, 14.52, 24.14], [-7.36, 13.3, 24.84], [-5.98, 5.26, 24.88], [-4.9, 13.12, 25.42], [-7.65, 10.7, 25.51], [-6.35, 12.01, 26.48], [-8.56, 14.56, 26.74], [-5.05, 11.1, 27.38], [-6.63, 13.65, 27.33], [-0.1, 8.03, 50.37], [-7.62, 11.89, 51.14], [-6.42, 12.41, 48.81], [-7.37, 4.5, 48.69], [-0.5, 7.8, 46.52], [-7.77, 11.79, 46.56], [-6.4, 12.44, 44.36], [-7.36, 4.52, 44.36], [-0.52, 7.81, 42.18], [-7.8, 11.79, 42.18], [-6.4, 12.44, 39.99], [-7.36, 4.52, 39.99], [-0.52, 7.81, 37.81], [-7.8, 11.79, 37.81], [-6.4, 12.44, 35.63], [-7.36, 4.52, 35.63], [-0.39, 7.86, 33.53], [-7.75, 11.76, 33.37], [-6.53, 12.33, 31.03], [-7.49, 4.47, 31.11], [-1.52, 6.45, 28.83], [-8.13, 11.41, 28.9], [-7.65, 9.35, 50.37], [-5.52, 7.93, 51.14], [-4.31, 8.45, 48.81], [-4.03, 11.11, 48.69], [-8.05, 9.13, 46.52], [-5.67, 7.83, 46.56], [-4.3, 8.47, 44.36], [-4.02, 11.13, 44.36], [-8.08, 9.13, 42.18], [-5.69, 7.82, 42.18], [-4.3, 8.47, 39.99], [-4.02, 11.13, 39.99], [-8.08, 9.13, 37.81], [-5.69, 7.82, 37.81], [-4.3, 8.47, 35.63], [-4.02, 11.13, 35.63], [-8.08, 9.09, 33.41], [-5.69, 7.82, 33.46], [-4.09, 8.7, 31.51], [-4.0, 11.35, 31.13], [-7.78, 8.71, 29.25], [-5.28, 8.09, 29.31], [-5.55, 5.38, 50.37], [-3.41, 3.96, 51.14], [-2.2, 4.48, 48.81], [-1.92, 7.14, 48.69], [-5.95, 5.16, 46.52], [-3.56, 3.86, 46.56], [-2.19, 4.5, 44.36], [-1.91, 7.16, 44.36], [-5.97, 5.16, 42.18], [-3.59, 3.86, 42.18], [-2.19, 4.5, 39.99], [-1.91, 7.16, 39.99], [-5.97, 5.16, 37.81], [-3.59, 3.86, 37.81], [-2.19, 4.5, 35.63], [-1.91, 7.16, 35.63], [-6.05, 5.14, 33.36], [-3.68, 3.84, 33.56], [-2.07, 4.6, 31.63], [-1.81, 7.27, 31.37], [-5.79, 5.54, 29.34], [-3.42, 4.32, 29.37], [-2.2, 11.99, 50.37], [-0.07, 10.57, 51.14], [-0.1, 0.51, 48.81], [0.18, 3.18, 48.69], [-2.6, 11.77, 46.52], [-0.21, 10.47, 46.56], [-0.08, 0.53, 44.36], [0.19, 3.19, 44.36], [-2.62, 11.77, 42.18], [-0.24, 10.47, 42.18], [-0.08, 0.53, 39.99], [0.19, 3.19, 39.99], [-2.62, 11.77, 37.81], [-0.24, 10.47, 37.81], [-0.08, 0.53, 35.63], [0.19, 3.19, 35.63], [-2.68, 11.8, 33.42], [-0.29, 10.5, 33.51], [-0.28, 0.36, 31.22], [0.15, 3.0, 31.25], [-2.17, 12.14, 29.21], [-0.74, 9.86, 29.51]], "largest_force_eV_per_A": 0.059}, "notes_on_the_results": {"warnings": ["The joined cell has rearranged, moving an atom of O in GdTaO₄ by 1.3 Å and an atom of Al in AlSb by 1.7 Å, and another search could end elsewhere."]}, "run_times": ["structure search with the learned potential PET-MAD and D3 (280 atoms): 466 s on 16 vCPUs (AMD EPYC).", "r²SCAN+rVV10 potentials and edges of a bulk crystal in our DFT code (12 atoms): 5 s on 16 vCPUs (AMD EPYC).", "HSE06 band edges of a bulk crystal in our DFT code (12 atoms): 31 s on 16 vCPUs (AMD EPYC).", "r²SCAN+rVV10 potentials and edges of a bulk crystal in our DFT code (2 atoms): 8 s on 16 vCPUs (AMD EPYC).", "HSE06 band edges of a bulk crystal in our DFT code (2 atoms): 15 s on 16 vCPUs (AMD EPYC).", "r²SCAN+rVV10 relaxation of a slab in our DFT code, 2 runs (280 atoms): 1,820 to 3,997 s each on 60 vCPUs (Intel Xeon).", "r²SCAN+rVV10 single point of a slab in our DFT code (280 atoms): 715 s on 60 vCPUs (Intel Xeon).", "r²SCAN+rVV10 relaxation of a slab in our DFT code (192 atoms): 2,909 s on 16 vCPUs (Intel Xeon).", "r²SCAN+rVV10 single point of a slab in our DFT code (192 atoms): 340 s on 16 vCPUs (Intel Xeon).", "r²SCAN+rVV10 relaxation of a slab in our DFT code (88 atoms): 76 s on 16 vCPUs (Intel Xeon).", "r²SCAN+rVV10 single point of a slab in our DFT code (88 atoms): 44 s on 16 vCPUs (Intel Xeon)."]}